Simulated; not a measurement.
{"material": "Pnma Mg₂SiO₄(101) on I4mm Pb₂ZrTiO₆(110) [perovskite (100)]", "family": "junctions of semiconductors and insulators", "design": {"substrate": "Pb2ZrTiO6", "film": "Mg2SiO4", "fit": 1}, "method": "One abrupt interface between two stoichiometric slabs in vacuum, at 0 K, with the film strained to the substrate. Indices are on the axes of each space group's standard setting. Each crystal was relaxed beforehand in r²SCAN+rVV10 in VASP. The learned potential PET-MAD ranked its faces and endings, and with D3 chose the arrangement, and but for magnetic metals and some other magnets set the film's thinning and inner displacements and each slab's far face, which DFT holds as they are. r²SCAN+rVV10 in our DFT code (PAW, 480 eV, dipole correction) relaxed up to 6 Å on each side of the interface, and the same atoms of each slab alone, for up to three pairs of endings. The values are those of the pair with the highest work of separation less the cost of its two cuts, which is the potential's less what the bare slabs gain in DFT. Band edges are those of the unstrained bulk crystals in HSE06, plus any spin–orbit shift, lined up by the atoms' potentials in each slab's middle, and followed to the interface along any field there. The spin–orbit shifts of Pb₂ZrTiO₆ are HSE06's own, on that build. They're how far the whole zone's edges move, against the mean potential, when the coupling is turned on.", "check_against_measurements": {"summary": "The valence offsets were compared with published measurements on 103 pairs, whatever face was measured, and the conduction offsets on 40, many of them derived from measured gaps. They were 0.91 and 0.93 eV off (root mean square). Half of the valence offsets were within 0.38 eV, but 19 missed by over 1 eV, and the worst by 3.9 eV. Sorted afterwards, those with a face that is said to be made neutral by a partly filled plane, or with a warning of a field, did no better than predicting no change, and those with a gap of over 6 eV were about 1.2 eV off. The work and the dipole are unchecked. About a fifth of the library was added after this comparison: most of its magnets, ordered alloys and semimetals, every crystal of over 24 atoms, and those with Pr, Nd or a noble gas.", "properties": {"valence offset": {"bar": "missed, with a mean error in a change of 0.92 eV, against a bar of 0.35 and 1.76 for predicting no change", "least_change_taken_as_resolved": "0.95 eV"}, "conduction offset": {"bar": "missed, with a mean error in a change of 0.70 eV, against a bar of 0.35 and 1.42 for predicting no change", "least_change_taken_as_resolved": "0.95 eV"}}}, "known_limit": "Our DFT code often warns that a k-mesh, which is shifted off Γ, lacks the crystal's symmetry. For 107 bulk crystals with that warning, the HSE06 gaps were within 0.1 eV of VASP's. Its effect on the slabs is untested.", "warnings": ["Pb₂ZrTiO₆ is a small ordered cell, which stands for a crystal whose mixed atoms are usually disordered. Its gap and band edges may differ from a random one's by a few tenths of an eV.", "Only those faces of Mg₂SiO₄ that have small cells were tried, so it may have one of lower energy.", "Nothing tests how far the two crystals would react in time, or whether this interface could be grown. Other faces, endings or oxygen contents can give very different values."], "caution": "Some of these results are doubtful; see the notes after them.", "substrate": {"formula": "Pb2ZrTiO6", "space_group": "I4mm", "lattice_lengths_A": [5.683, 5.683, 8.287], "face": "(110)", "cells_in_the_ending": 1, "outer_planes_before_relaxing": "ZrTiO₄, Pb₂O₂ at 2.0 Å", "on_the_relaxed_bare_face": "each element's outermost atom lies at a depth of 0.0 Å for O, 0.2 Å for Zr, 0.3 Å for Ti and 1.6 Å for Pb", "hse06_gap_eV": 3.11, "r2scan_rvv10_gap_without_spin_orbit_coupling_eV": 2.58, "spin_orbit_coupling_included": true, "bare_ionisation_energy_eV": 6.0, "bare_electron_affinity_eV": 2.89}, "film": {"formula": "Mg2SiO4", "space_group": "Pnma", "lattice_lengths_A": [10.116, 5.941, 4.739], "face": "(101)", "cells_in_the_ending": 1, "outer_planes_before_relaxing": "Mg₂, O₃ at 0.5 Å, Mg₂O at 1.1 Å, SiO₂ at 1.4 Å (the cut goes through a plane of Mg₄, and leaves it partly filled, with Mg₂)", "on_the_relaxed_bare_face": "each element's outermost atom lies at a depth of 0.0 Å for Mg, 0.0 Å for O and 0.8 Å for Si", "note": "The lattice lengths are the unstrained crystal's, and the bare levels the strained film's.", "hse06_gap_eV": 6.78, "r2scan_rvv10_gap_without_spin_orbit_coupling_eV": 5.67, "spin_orbit_coupling_included": false, "bare_ionisation_energy_eV": 6.51, "bare_electron_affinity_eV": -0.28}, "fit": "1 cell of Mg₂SiO₄(101) on 2 of Pb₂ZrTiO₆(110), with [010] along [1-11], in 66.6 Å² and 240 atoms; the film is strained by +3.7% and −3.2% in the plane and +0.0% along its normal", "values": {"valence_offset_eV": -1.42, "conduction_offset_eV": 2.25, "work_of_separation_J_per_m2": 2.3, "shortest_distance_across_A": 1.95, "interface_dipole_eV": -0.92, "alignment": "straddling (type I), with the lower conduction edge in Pb₂ZrTiO₆ and the higher valence edge in Pb₂ZrTiO₆"}, "standard_errors": {}, "definitions": {"valence_offset_eV": "The film's valence edge less the substrate's.", "conduction_offset_eV": "The film's conduction edge less the substrate's.", "work_of_separation_J_per_m2": "The energy to part the interface into two relaxed slabs, with the film still strained.", "shortest_distance_across_A": "The shortest distance between an atom of the substrate and one of the film.", "interface_dipole_eV": "How far joining raises the film's levels against the substrate's, from where a common vacuum level puts them."}, "search": ["the learned potential PET-MAD, with D3's dispersion, relaxed 32 placings of 2 pairs of endings, and has a work of separation of 2.32 J/m² for this one", "Pb₂ZrTiO₆ ends, before relaxing and in one cell of its face, in ZrTiO₄, Pb₂O₂ at 2.0 Å", "Mg₂SiO₄ ends, before relaxing and in one cell of its face, in Mg₂, O₃ at 0.5 Å, Mg₂O at 1.1 Å, SiO₂ at 1.4 Å (the cut goes through a plane of Mg₄, and leaves it partly filled, with Mg₂)", "Pb₂ZrTiO₆'s indices are on its ordered cell's axes, and its (110) is the (100) face of its parent perovskite"], "other_endings": ["in the same DFT with Pb₂ZrTiO₆ ending in Pb₂O₂, ZrTiO₄ at 2.1 Å, which ranks 0.94 J/m² behind: valence offset −1.12 eV, conduction offset +2.55 eV, dipole −0.22 eV and work of separation 1.38 J/m², with a bare ionisation energy of 5.60 eV for Pb₂ZrTiO₆ and Mg–O nearest across (its joined cell's furthest atom, of Mg, moved 0.64 Å; less sure, for a rearranged bare slab)"], "bonding": "shortest distance across 1.95 Å (O–Ti, the film's atom first); contacts within 1.17 times their covalent radii and 0.7 Å of both atoms' shortest: O–Ti 3.0 per nm² at 1.95–2.11 Å, Mg–O 12.0 per nm² at 2.01–2.25 Å, O–Zr 6.0 per nm² at 2.09–2.44 Å", "structure": {"cell_A": [[5.772, 0.0, 0.0], [-0.354, 11.539, 0.0], [0.0, 0.0, 53.76]], "symbols": "O Pb Pb O Zr Ti O O O O O Pb Pb O Zr Ti O O O O O Pb Pb O Zr Ti O O O O O Pb Pb O Zr Ti O O O O O Pb Pb O Zr Ti O O O O O Pb Pb O Zr Ti O O O O O Pb Pb O Zr Ti O O O O O Pb Pb O Zr Ti O O O O O Pb Pb O Zr Ti O O O O O Pb Pb O Zr Ti O O O O Mg Mg O O O O Mg Mg O O Si O O Si Si O O Si O O Mg Mg O O O O Mg Mg Mg Mg O O O O Mg Mg O O Si O O Si Si O O Si O O Mg Mg O O O O Mg Mg Mg Mg O O O O Mg Mg O O Si O O Si Si O O Si O O Mg Mg O O O O Mg Mg Mg Mg O O O O Mg Mg O O Si O O Si Si O O Si O O Mg Mg O O O O Mg Mg Mg Mg O O O O Mg Mg O O Si O O Si Si O O Si O O Mg Mg O O O O Mg Mg", "substrate_atoms": 100, "positions_from_the_learned_potential_A": [[4.8, 1.56, 6.72], [4.1, 3.86, 6.82], [1.29, 1.42, 6.75], [1.71, 3.7, 6.85], [4.5, 1.13, 8.72], [1.47, 4.09, 8.67], [3.43, 2.86, 8.77], [-0.03, 5.16, 8.61], [2.82, 5.53, 8.64], [0.63, 2.26, 8.82], [1.75, 3.92, 10.69], [1.43, 1.33, 10.83], [4.19, 4.09, 10.78], [4.72, 1.11, 10.81], [1.51, 4.14, 12.76], [4.49, 1.24, 12.76], [0.11, 5.5, 12.76], [3.18, 2.52, 12.76], [0.28, 2.45, 12.76], [3.16, 5.42, 12.76], [4.69, 1.05, 14.71], [4.25, 4.28, 14.77], [1.45, 1.39, 14.77], [1.72, 3.93, 14.83], [4.48, 1.25, 16.78], [1.52, 4.12, 16.78], [3.08, 2.61, 16.78], [0.2, 5.4, 16.78], [3.07, 5.33, 16.78], [0.36, 2.53, 16.78], [1.72, 3.93, 18.73], [1.45, 1.39, 18.79], [4.25, 4.28, 18.79], [4.69, 1.05, 18.85], [1.56, 4.04, 20.8], [4.42, 1.24, 20.81], [0.17, 5.46, 20.96], [3.16, 2.55, 20.67], [0.26, 2.47, 20.71], [3.17, 5.44, 20.85], [4.57, 1.46, 22.76], [4.33, 4.51, 22.79], [1.37, 1.14, 22.59], [1.87, 3.84, 22.92], [4.46, 1.1, 24.71], [1.58, 3.84, 24.76], [3.18, 2.71, 25.25], [0.4, 5.41, 24.52], [3.1, 6.02, 24.81], [0.5, 2.35, 25.01], [4.62, 7.33, 6.72], [3.92, 9.63, 6.82], [1.12, 7.19, 6.75], [1.54, 9.47, 6.85], [4.32, 6.9, 8.72], [1.3, 9.86, 8.67], [3.26, 8.63, 8.77], [-0.21, 10.93, 8.61], [2.64, 11.3, 8.64], [0.45, 8.03, 8.82], [1.57, 9.69, 10.69], [1.26, 7.1, 10.83], [4.01, 9.86, 10.78], [4.54, 6.88, 10.81], [1.33, 9.91, 12.76], [4.32, 7.01, 12.76], [-0.07, 11.27, 12.76], [3.0, 8.28, 12.76], [0.1, 8.22, 12.76], [2.98, 11.19, 12.76], [4.51, 6.82, 14.71], [4.07, 10.05, 14.77], [1.27, 7.16, 14.77], [1.54, 9.7, 14.83], [4.31, 7.02, 16.78], [1.34, 9.89, 16.78], [2.9, 8.38, 16.78], [0.03, 11.17, 16.78], [2.9, 11.1, 16.78], [0.18, 8.3, 16.78], [1.54, 9.7, 18.73], [1.27, 7.16, 18.79], [4.07, 10.05, 18.79], [4.51, 6.82, 18.85], [1.33, 9.88, 20.81], [4.3, 7.07, 20.79], [-0.08, 11.26, 20.91], [3.01, 8.34, 20.77], [0.11, 8.21, 20.67], [2.89, 11.28, 20.83], [4.61, 6.99, 22.7], [3.99, 9.37, 23.24], [1.19, 6.92, 22.69], [1.43, 9.58, 22.92], [4.82, 6.54, 25.56], [1.16, 9.99, 24.73], [2.77, 9.04, 25.38], [5.36, 11.04, 24.32], [2.68, 0.07, 24.51], [0.2, 8.28, 25.11], [4.73, 2.58, 47.04], [-0.0, 8.98, 47.02], [1.84, 10.12, 46.9], [4.65, 10.58, 47.02], [3.52, 3.98, 46.91], [0.59, 3.55, 46.46], [0.51, 11.38, 46.01], [0.67, 5.51, 45.99], [0.7, 7.53, 45.96], [3.84, 8.37, 46.12], [3.33, 9.92, 46.21], [2.06, 1.4, 45.55], [5.31, 1.43, 45.59], [3.55, 4.5, 45.41], [0.85, 2.44, 45.29], [2.28, 5.43, 44.96], [4.8, 5.47, 45.0], [0.61, 8.27, 44.53], [0.46, 9.94, 44.61], [3.33, 10.58, 44.66], [3.67, 1.21, 44.35], [3.54, 7.13, 44.48], [3.61, 3.35, 44.21], [0.76, 3.08, 43.79], [1.93, 8.06, 43.61], [5.12, 7.95, 43.55], [5.03, 4.39, 43.16], [4.8, 10.07, 43.2], [1.96, 10.15, 43.19], [2.17, 4.38, 43.13], [2.44, 0.7, 42.68], [5.0, 0.7, 42.71], [3.57, 5.69, 42.53], [0.7, 5.42, 42.16], [0.81, 1.74, 42.01], [0.62, 7.49, 41.97], [0.53, 9.73, 41.76], [3.41, 10.23, 41.72], [3.73, 0.35, 41.73], [1.99, 3.39, 41.27], [5.19, 3.39, 41.29], [3.54, 6.42, 41.11], [0.7, 4.34, 40.91], [2.24, 7.37, 40.76], [4.82, 7.37, 40.74], [0.5, 10.41, 40.3], [0.83, 0.53, 40.31], [3.7, 1.03, 40.26], [3.61, 3.27, 40.06], [3.42, 9.03, 40.03], [3.54, 5.35, 39.84], [0.68, 5.04, 39.46], [1.8, 10.08, 39.34], [5.0, 10.08, 39.33], [4.97, 6.42, 38.87], [5.15, 0.65, 38.87], [2.26, 0.65, 38.87], [2.09, 6.42, 38.87], [2.38, 2.75, 38.39], [4.94, 2.76, 38.4], [3.5, 7.79, 38.27], [0.63, 7.48, 37.9], [0.75, 3.8, 37.7], [0.56, 9.57, 37.68], [0.82, 0.27, 37.47], [3.7, 0.77, 37.43], [3.67, 2.43, 37.43], [1.93, 5.47, 36.97], [5.13, 5.47, 36.99], [3.47, 8.5, 36.82], [0.63, 6.42, 36.62], [2.18, 9.45, 36.47], [4.75, 9.45, 36.45], [0.79, 0.95, 36.01], [0.77, 2.61, 36.01], [3.64, 3.1, 35.97], [3.55, 5.35, 35.76], [3.35, 11.11, 35.74], [3.47, 7.43, 35.55], [0.61, 7.12, 35.17], [2.09, 0.62, 35.05], [5.29, 0.61, 35.04], [4.91, 8.49, 34.57], [5.08, 2.72, 34.57], [2.2, 2.73, 34.57], [2.02, 8.49, 34.57], [2.31, 4.83, 34.1], [4.88, 4.84, 34.11], [3.43, 9.87, 33.98], [0.57, 9.56, 33.6], [0.69, 5.88, 33.41], [0.85, 0.1, 33.38], [0.76, 2.35, 33.18], [3.63, 2.85, 33.13], [3.6, 4.5, 33.14], [1.86, 7.54, 32.68], [5.06, 7.55, 32.7], [3.41, 10.57, 32.53], [0.57, 8.5, 32.33], [2.12, 11.53, 32.17], [4.69, 11.52, 32.16], [0.73, 3.03, 31.71], [0.7, 4.68, 31.72], [3.57, 5.21, 31.69], [3.49, 7.42, 31.45], [3.64, 1.63, 31.42], [3.42, 9.5, 31.27], [0.55, 9.2, 30.88], [2.01, 2.67, 30.76], [5.22, 2.67, 30.78], [4.85, 10.54, 30.26], [4.98, 4.77, 30.29], [2.11, 4.84, 30.3], [1.98, 10.55, 30.27], [2.27, 6.93, 29.78], [4.82, 6.88, 29.77], [3.76, 0.32, 29.6], [0.87, 0.02, 29.25], [0.63, 7.89, 29.09], [0.79, 2.14, 29.1], [0.67, 4.44, 28.98], [3.5, 4.89, 28.89], [3.54, 6.55, 28.81], [1.88, 9.5, 28.43], [5.07, 9.49, 28.34], [3.8, 1.08, 28.15], [0.59, 10.44, 28.03], [2.39, 1.92, 27.88], [4.93, 2.22, 27.99], [0.61, 5.03, 27.49], [0.7, 6.68, 27.35], [3.56, 7.23, 27.32], [3.47, 9.62, 27.17], [3.54, 3.6, 27.27], [3.96, 0.09, 26.86], [0.76, 10.99, 26.55], [1.81, 4.39, 26.63], [4.97, 4.8, 26.72], [1.97, 7.28, 25.94], [1.85, 1.21, 26.07]], "relaxed_positions_A": [[4.8, 1.56, 6.72], [4.1, 3.86, 6.82], [1.29, 1.42, 6.75], [1.71, 3.7, 6.85], [4.5, 1.13, 8.72], [1.47, 4.09, 8.67], [3.43, 2.86, 8.77], [-0.03, 5.16, 8.61], [2.82, 5.53, 8.64], [0.63, 2.26, 8.82], [1.75, 3.92, 10.69], [1.43, 1.33, 10.83], [4.19, 4.09, 10.78], [4.72, 1.11, 10.81], [1.51, 4.14, 12.76], [4.49, 1.24, 12.76], [0.11, 5.5, 12.76], [3.18, 2.52, 12.76], [0.28, 2.45, 12.76], [3.16, 5.42, 12.76], [4.69, 1.05, 14.71], [4.25, 4.28, 14.77], [1.45, 1.39, 14.77], [1.72, 3.93, 14.83], [4.48, 1.25, 16.78], [1.52, 4.12, 16.78], [3.08, 2.61, 16.78], [0.2, 5.4, 16.78], [3.07, 5.33, 16.78], [0.36, 2.53, 16.78], [1.72, 3.93, 18.73], [1.45, 1.39, 18.79], [4.25, 4.28, 18.79], [4.69, 1.05, 18.85], [1.55, 4.05, 20.8], [4.43, 1.24, 20.82], [0.16, 5.46, 20.95], [3.16, 2.54, 20.66], [0.25, 2.48, 20.71], [3.17, 5.45, 20.84], [4.55, 1.46, 22.76], [4.32, 4.5, 22.81], [1.42, 1.14, 22.6], [1.87, 3.84, 22.92], [4.47, 1.1, 24.72], [1.58, 3.84, 24.77], [3.18, 2.72, 25.25], [0.4, 5.4, 24.51], [3.11, 6.03, 24.8], [0.52, 2.34, 24.99], [4.62, 7.33, 6.72], [3.92, 9.63, 6.82], [1.12, 7.19, 6.75], [1.54, 9.47, 6.85], [4.32, 6.9, 8.72], [1.3, 9.86, 8.67], [3.26, 8.63, 8.77], [-0.21, 10.93, 8.61], [2.64, 11.3, 8.64], [0.45, 8.03, 8.82], [1.57, 9.69, 10.69], [1.26, 7.1, 10.83], [4.01, 9.86, 10.78], [4.54, 6.88, 10.81], [1.33, 9.91, 12.76], [4.32, 7.01, 12.76], [-0.07, 11.27, 12.76], [3.0, 8.28, 12.76], [0.1, 8.22, 12.76], [2.98, 11.19, 12.76], [4.51, 6.82, 14.71], [4.07, 10.05, 14.77], [1.27, 7.16, 14.77], [1.54, 9.7, 14.83], [4.31, 7.02, 16.78], [1.34, 9.89, 16.78], [2.9, 8.38, 16.78], [0.03, 11.17, 16.78], [2.9, 11.1, 16.78], [0.18, 8.3, 16.78], [1.54, 9.7, 18.73], [1.27, 7.16, 18.79], [4.07, 10.05, 18.79], [4.51, 6.82, 18.85], [1.32, 9.88, 20.81], [4.3, 7.06, 20.8], [-0.1, 11.26, 20.92], [3.01, 8.34, 20.77], [0.12, 8.22, 20.66], [2.88, 11.28, 20.84], [4.62, 7.02, 22.7], [3.97, 9.4, 23.19], [1.19, 6.91, 22.7], [1.42, 9.58, 22.92], [4.82, 6.55, 25.56], [1.15, 9.99, 24.74], [2.76, 9.05, 25.38], [5.36, 11.04, 24.3], [2.68, 0.08, 24.5], [0.21, 8.28, 25.11], [4.73, 2.59, 47.05], [0.0, 8.98, 47.03], [1.85, 10.12, 46.91], [4.65, 10.59, 47.03], [3.52, 3.98, 46.92], [0.6, 3.56, 46.48], [0.51, 11.38, 46.02], [0.68, 5.52, 46.0], [0.71, 7.53, 45.98], [3.84, 8.37, 46.13], [3.34, 9.92, 46.22], [2.07, 1.41, 45.56], [5.32, 1.43, 45.6], [3.55, 4.5, 45.43], [0.85, 2.44, 45.3], [2.29, 5.43, 44.98], [4.81, 5.47, 45.01], [0.61, 8.28, 44.54], [0.47, 9.94, 44.62], [3.34, 10.58, 44.67], [3.68, 1.21, 44.37], [3.54, 7.13, 44.49], [3.62, 3.35, 44.22], [0.77, 3.08, 43.8], [1.94, 8.06, 43.62], [5.12, 7.95, 43.56], [5.03, 4.39, 43.17], [4.8, 10.07, 43.21], [1.96, 10.15, 43.2], [2.18, 4.38, 43.14], [2.45, 0.7, 42.69], [5.0, 0.71, 42.72], [3.58, 5.69, 42.54], [0.71, 5.43, 42.18], [0.82, 1.75, 42.02], [0.63, 7.49, 41.98], [0.54, 9.74, 41.78], [3.41, 10.23, 41.73], [3.74, 0.35, 41.74], [2.0, 3.39, 41.28], [5.2, 3.4, 41.3], [3.54, 6.42, 41.12], [0.7, 4.35, 40.93], [2.25, 7.38, 40.77], [4.82, 7.37, 40.75], [0.51, 10.42, 40.31], [0.84, 0.53, 40.32], [3.71, 1.03, 40.27], [3.62, 3.27, 40.07], [3.43, 9.04, 40.04], [3.55, 5.36, 39.85], [0.68, 5.05, 39.47], [1.8, 10.09, 39.35], [5.01, 10.08, 39.34], [4.98, 6.42, 38.88], [5.16, 0.65, 38.88], [2.27, 0.65, 38.88], [2.09, 6.42, 38.88], [2.38, 2.76, 38.4], [4.95, 2.77, 38.41], [3.5, 7.8, 38.29], [0.64, 7.49, 37.91], [0.76, 3.81, 37.71], [0.57, 9.57, 37.69], [0.83, 0.28, 37.48], [3.7, 0.77, 37.44], [3.67, 2.43, 37.45], [1.93, 5.47, 36.98], [5.13, 5.47, 37.0], [3.48, 8.5, 36.83], [0.64, 6.42, 36.63], [2.19, 9.45, 36.48], [4.76, 9.45, 36.46], [0.8, 0.95, 36.02], [0.77, 2.61, 36.03], [3.65, 3.11, 35.98], [3.56, 5.35, 35.78], [3.36, 11.12, 35.75], [3.48, 7.44, 35.56], [0.62, 7.13, 35.18], [2.09, 0.63, 35.06], [5.3, 0.62, 35.05], [4.92, 8.5, 34.59], [5.09, 2.73, 34.58], [2.2, 2.73, 34.59], [2.03, 8.5, 34.58], [2.32, 4.83, 34.11], [4.89, 4.84, 34.12], [3.44, 9.87, 33.99], [0.58, 9.56, 33.61], [0.7, 5.88, 33.42], [0.86, 0.11, 33.39], [0.77, 2.35, 33.19], [3.64, 2.85, 33.14], [3.61, 4.51, 33.15], [1.87, 7.55, 32.69], [5.07, 7.55, 32.71], [3.42, 10.58, 32.54], [0.58, 8.5, 32.34], [2.12, 11.53, 32.19], [4.69, 11.53, 32.17], [0.74, 3.03, 31.72], [0.71, 4.69, 31.73], [3.57, 5.21, 31.7], [3.49, 7.43, 31.47], [3.65, 1.64, 31.45], [3.43, 9.5, 31.27], [0.56, 9.2, 30.88], [2.02, 2.68, 30.77], [5.23, 2.67, 30.78], [4.86, 10.55, 30.27], [4.99, 4.77, 30.3], [2.11, 4.84, 30.31], [1.99, 10.55, 30.28], [2.27, 6.93, 29.78], [4.83, 6.89, 29.77], [3.77, 0.32, 29.59], [0.88, 0.03, 29.25], [0.64, 7.9, 29.1], [0.8, 2.15, 29.11], [0.67, 4.45, 28.98], [3.51, 4.9, 28.89], [3.55, 6.55, 28.81], [1.89, 9.51, 28.42], [5.08, 9.5, 28.34], [3.81, 1.09, 28.15], [0.59, 10.45, 28.03], [2.4, 1.93, 27.88], [4.95, 2.22, 27.98], [0.61, 5.04, 27.49], [0.71, 6.69, 27.34], [3.57, 7.23, 27.32], [3.48, 9.62, 27.17], [3.55, 3.61, 27.28], [3.94, 0.1, 26.84], [0.75, 11.0, 26.55], [1.81, 4.4, 26.62], [4.98, 4.81, 26.71], [1.98, 7.29, 25.94], [1.87, 1.21, 26.08]], "largest_force_eV_per_A": 0.011}, "notes_on_the_results": {"warnings": ["Mg₂SiO₄'s bare levels, and so the dipole, are those of its partly filled plane, and may be far from a real surface's. So may the line-up, where the crystals hardly bond.", "The crystals have begun to react or mix, and the values include that. These atoms have lost at least half of their shortest bonds to their own crystal, and are bonded to the other: 1 O of Pb₂ZrTiO₆ (from Ti to Mg) and 1 O of Pb₂ZrTiO₆ (from Zr to Mg).", "Alone, the slab of Mg₂SiO₄ has rearranged, moving an atom of Mg by 1.5 Å. Its bare levels are that slab's, and the work is measured against it.", "The comparison with measurements had no search of the whole zone, and took every spin–orbit shift from r²SCAN, so it doesn't test how the edges of Pb₂ZrTiO₆ are found here."]}, "run_times": ["structure search with the learned potential PET-MAD and D3 (240 atoms): 1,148 s on 16 vCPUs (AMD EPYC).", "r²SCAN+rVV10 potentials and edges of a bulk crystal in our DFT code, 2 runs (10 to 28 atoms): 7 s each on 16 vCPUs (AMD EPYC, Intel Xeon).", "HSE06 band edges of a bulk crystal in our DFT code, 2 runs (10 to 28 atoms): 14 to 39 s each on 16 vCPUs (Intel Xeon).", "r²SCAN+rVV10 relaxation of a slab in our DFT code, 5 runs (100 to 240 atoms): 122 to 1,127 s each on 16 vCPUs (AMD EPYC, Intel Xeon).", "r²SCAN+rVV10 single point of a slab in our DFT code, 5 runs (100 to 240 atoms): 40 to 316 s each on 16 vCPUs (AMD EPYC, Intel Xeon).", "HSE06 band edges of Pb₂ZrTiO₆, at listed points and over the zone, in our DFT code (10 atoms): 21 s on 16 vCPUs (AMD EPYC).", "HSE06 band edges of Pb₂ZrTiO₆ over the zone, without and with spin–orbit coupling, each started from r²SCAN, in our DFT code (10 atoms): 351 s on 16 vCPUs (Intel Xeon).", "HSE06 band edges of Mg₂SiO₄, at listed points and over the zone, in our DFT code (28 atoms): 22 s on 16 vCPUs (Intel Xeon)."]}